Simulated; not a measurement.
{"formula": "Cm2Sb", "space_group": "I4/mmm", "property": "orbital make-up of the electronic states", "method": {"name": "r²SCAN+rVV10, with Löwdin's projections of the states", "program": "our DFT code", "known_error": "In our tests on 61 crystals, our DFT code and VASP agreed within 0.05 eV on a centre and 1 point on a share nine times in ten, but another choice of orbitals often changes a share by 10 to 60% of itself, and typically moves a centre by 0.1 eV, or by 0.3 for an early metal's d and 0.7 for a metal's p."}, "notes": ["Our DFT code projects the states on free atoms' orbitals, made orthogonal by Löwdin's method, and our own script averages over energy, so counts and shares are approximate.", "A shell's centre is the mean energy of the middle 80% of its filled states, over all its element's atoms, and its marks are the means around their 10% and 90% points. Its count includes its share of the bonds, so a formally empty shell has one too.", "Energies are from the Fermi level, and states are counted down to −12 eV, or −17 for Cm 6d, Sb 5s and Sb 5p. A shell may have gaps between its marks, so its centre is a mean and needn't be a level. Weight in a distant band can pull a mark far out, and the centre too.", "In reality the 5f states of Cm are much changed by spin–orbit coupling and by correlation, which are left out, so their figures are only a rough guide.", "Densities of states are of both spins, and are converged to about 5%, except beside narrow peaks and in dips. Those at the Fermi level are averaged over about 0.1 eV, so beside a steep edge they take in its tail.", "The rest of the states lies in shells that aren't named, such as most elements' outer s, or in no orbital, as between the atoms. Most metals' empty p shells aren't projected on, so their neighbours' counts and shares take in part of that weight.", "The d shell of Cm is wide enough to take in part of the neighbours' states, so its weight in the filled states and at the Fermi level can be too high.", "These states are calculated without spin–orbit coupling, which would split Sb 5p.", "The remaining notes are on the crystal's structure and ground state.", "Nearly all the compounds of Cm from which the hull is built are copies of like elements' compounds, so a missing competing phase is likelier than usual."], "caution": "The crystal's structure or ground state is in some doubt; see the notes after the results.", "values": {"filled_shells": {"Cm 6d": {"electrons_per_atom": 2.3, "centre_eV": -2.23, "lower_mark_eV": null, "upper_mark_eV": -0.4}, "Cm 5f": {"electrons_per_atom": 7.1, "centre_eV": -4.14, "lower_mark_eV": -4.5, "upper_mark_eV": -3.6}, "Sb 5s": {"electrons_per_atom": 1.4, "centre_eV": -9.92, "lower_mark_eV": -10.3, "upper_mark_eV": -8.7}, "Sb 5p": {"electrons_per_atom": 3.5, "centre_eV": -3.16, "lower_mark_eV": -4.7, "upper_mark_eV": -2.1}}, "states_at_the_fermi_level_per_eV_per_atom": 0.63, "mean_states_per_eV_per_atom_in_ranges_from_the_fermi_level": {"−1.5 to 0 eV": 0.51, "−0.3 to 0 eV": 0.51, "0 to 0.3 eV": 0.78, "0 to 1.5 eV": 2.78}, "shares_at_the_fermi_level_percent": {"Cm 6d": 70, "Cm 5f": 10, "Sb 5p": 6, "Sb 5s": 1, "the rest": 13}, "states_at_the_fermi_level_per_eV_per_atom_of_its_element": {"Cm 6d": 0.66, "Cm 5f": 0.095, "Sb 5s": 0.016, "Sb 5p": 0.11}}, "structure": {"cell": {"a": 4.515, "c": 17.225}, "sites": [["Cm", "4c", 0, 0.5, 0], ["Cm", "4e", 0, 0, 0.1783], ["Sb", "4e", 0, 0, 0.3625]], "relaxed_in": "r²SCAN+rVV10", "starting_structure": "a guess, made by putting other elements into another crystal's structure, with its cell estimated from like compounds, by learned potentials and a fit to DFT's volumes"}, "ground_state": {"method": "r²SCAN+rVV10", "program": "our DFT code", "energy_above_hull_meV_per_atom": 0, "magnetic_order": "ferromagnetic"}, "notes_on_the_results": {"notes": ["Part of Cm 6d lies far down, among the s bands, which pull its lower mark down to −6.7 eV, so that isn't given as a value.", "Within 1.5 eV of the Fermi level the density of states, per eV and atom and averaged over about 0.1 eV, is highest (6.08) at +1.15 eV. Within 1.5 eV of the Fermi level it is lowest (0.32) at −1.45 eV.", "The remaining notes are on the crystal's structure and ground state.", "r²SCAN+rVV10 can choose the wrong magnetic order in a metal."]}, "run_times": {"this_property": ["Our DFT code, r²SCAN+rVV10 single point with density of states (6 atoms, 8×8×8 k-mesh, 15×15×15 k-mesh for the density of states, spin-polarised): 69 s on 16 vCPUs (Intel Xeon)."]}}